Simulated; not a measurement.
{"formula": "LuY3O6", "space_group": "C2", "property": "orbital make-up of the electronic states", "method": {"name": "r²SCAN, with Löwdin's projections of the states", "program": "our DFT code", "known_error": "In our tests on 61 crystals, our DFT code and VASP agreed within 0.05 eV on a centre and 1 point on a share nine times in ten, but another choice of orbitals often changes a share by 10 to 60% of itself, and typically moves a centre by 0.1 eV, or by 0.3 for an early metal's d and 0.7 for a metal's p."}, "notes": ["Our DFT code projects the states on free atoms' orbitals, made orthogonal by Löwdin's method, and our own script averages over energy, so counts and shares are approximate.", "A shell's centre is the mean energy of the middle 80% of its filled states, over all its element's atoms, and its marks are the means around their 10% and 90% points. Its count includes its share of the bonds, so a formally empty shell has one too.", "What a shell has below the lowest energy that is counted, as in the 2s bands of N, O and F, is left out, so its count can be short.", "Energies are from the valence-band top, and states are counted down to −12 eV. A shell may have gaps between its marks, so its centre is a mean and needn't be a level. Weight in a distant band can pull a mark far out, and the centre too.", "The shares of the highest filled and the lowest empty state are means over any states that are degenerate with them. Those within 0.3 eV can differ, since a flatter band nearby can outweigh that state.", "The d shells of Lu and Y are wide enough to take in part of the neighbours' states, so their weight in the filled states can be too high.", "r²SCAN puts Lu's filled 4f levels too high, so their centre is too shallow, and their share of the highest filled states can be too high.", "These states are calculated without spin–orbit coupling, which would split Lu 4f.", "The remaining notes are on the crystal's structure and ground state.", "The gap in r²SCAN is typically 20 to 30% too narrow, by our tests."], "caution": "Some of these results are doubtful; see the notes after them.", "structure": {"cell": {"a": 14.913, "b": 10.548, "c": 10.543, "beta": 134.99}, "sites": [["Lu", "2a", 0, 0, 0], ["Lu", "2a", 0, 0.498, 0], ["Lu", "4c", 0.249, 0.2819, 0.2166], ["Y", "2b", 0, 0.0636, 0.5], ["Y", "2b", 0, 0.5656, 0.5], ["Y", "4c", 0.0009, 0.2808, 0.2478], ["Y", "4c", 0.0005, 0.7827, 0.7504], ["Y", "4c", 0.2174, 0.5319, 0.4671], ["Y", "4c", 0.2187, 0.0319, 0.969], ["Y", "4c", 0.249, 0.7819, 0.2809], ["O", "4c", 0.0959, 0.6501, 0.2038], ["O", "4c", 0.0981, 0.4119, 0.4879], ["O", "4c", 0.0995, 0.1517, 0.995], ["O", "4c", 0.1017, 0.9104, 0.7087], ["O", "4c", 0.128, 0.9249, 0.2778], ["O", "4c", 0.1285, 0.423, 0.9793], ["O", "4c", 0.1301, 0.1409, 0.4787], ["O", "4c", 0.1305, 0.6427, 0.7814], ["O", "4c", 0.1395, 0.8818, 0.0202], ["O", "4c", 0.1409, 0.1842, 0.7626], ["O", "4c", 0.1417, 0.3798, 0.2587], ["O", "4c", 0.1432, 0.6863, 0.5239]], "relaxed_in": "r²SCAN", "starting_structure": "a guess, made by putting other elements into another crystal's structure, and relaxing or resizing it with learned potentials"}, "values": {"filled_shells": {"Lu 5d": {"electrons_per_atom": 1.2, "centre_eV": -2.13, "lower_mark_eV": -3.0, "upper_mark_eV": -0.9}, "Lu 4f": {"electrons_per_atom": 14.0, "centre_eV": -1.38, "lower_mark_eV": -1.9, "upper_mark_eV": -0.7}, "Y 4d": {"electrons_per_atom": 1.2, "centre_eV": -2.13, "lower_mark_eV": -3.0, "upper_mark_eV": -0.9}, "O 2p": {"electrons_per_atom": 4.9, "centre_eV": -1.59, "lower_mark_eV": -2.8, "upper_mark_eV": -0.4}}, "shares_within_0.3_eV_of_the_valence_band_top_percent": {"O 2p": 79, "Lu 4f": 16, "Y 4d": 2, "Lu 5d": 1, "the rest": 2}, "shares_within_0.3_eV_of_the_conduction_band_bottom_percent": {"Y 4d": 21, "O 2p": 8, "Lu 5d": 2, "the rest": 68}, "shares_of_the_highest_filled_state_percent": {"O 2p": 83, "Lu 4f": 13, "Y 4d": 1, "the rest": 2}, "shares_of_the_lowest_empty_state_percent": {"Y 4d": 17, "O 2p": 6, "Lu 5d": 2, "the rest": 75}}, "ground_state": {"method": "r²SCAN", "program": "our DFT code", "energy_above_hull_meV_per_atom": 2, "magnetic_order": "none"}, "notes_on_the_results": {"notes": ["The rest of the states lies in shells that aren't named, such as most elements' outer s, or in no orbital, as between the atoms. At the conduction-band bottom it is so large that the named shells are a poor description. Most metals' empty p shells aren't projected on, so their neighbours' counts and shares take in part of that weight."]}, "run_times": {"this_property": ["Our DFT code, r²SCAN single point with density of states (40 atoms, 4×4×4 k-mesh, 8×8×8 k-mesh for the density of states): 7.3 min on 16 vCPUs (AMD EPYC)."]}}